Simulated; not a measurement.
{"film": "amorphous In–Ga–Zn oxide (In:Ga:Zn = 1:3:6)", "defect": "a doubly ionised oxygen vacancy", "series": "Oxygen vacancies in whole cells of amorphous In–Ga–Zn oxides, from film to film", "method": "Plane-wave PAW DFT in our DFT code, at the one k-point (¼, ¼, ¼) and at the film's own fixed lattice. r²SCAN found the structures, with the middle of a smooth cutoff at 330 eV in the searches and then at 540 eV. HSE06, DD-PBE0 and HISS are single points at those structures, at 510 eV. DD-PBE0 has 1/ε∞ = 0.288 of exact exchange, by the film's calculated ε∞, and HISS is a double range-separated hybrid. An even number of electrons was relaxed without spin, and then tested for a lower magnetic state in r²SCAN, but not in the hybrids. \"HSE06, relaxed\" has each structure converged again in HSE06. The search alone was at the k-point (½, ½, ½). A site is named by the metals about its O in the perfect film. A vacancy's site is the O's place that is left over when all O are matched to those by the least movement. The vacancy was relaxed at every O, and again with each near O halfway into it. Further starts came from a learned potential, which relaxed nine hard shakes at every O, and annealed the 16 lowest sites for 16 ps at up to 900 K. The neutral vacancy was relaxed at every O and about the lowest ionised forms, with metals drawn together, but had no anneal of its own, which may raise the level. A neutral form counts only if it keeps its electrons, though one that gives them to the conduction band may lie lower. A minimum or a hop wasn't kept if its atoms that move over 0.5 Å (16 or more, for a neutral form) form a chain across the cell, and so join their own images. A glass can relax for good when it's disturbed. So at low or limiting minima the defect was undone and the film relaxed, and any gain of over 0.05 eV was added back there, and at each minimum that is nearer to that film than to the first. That test can miss a gain, so a low site may still owe some of its depth to one. It can also find a gain that a form hadn't taken, which puts that form too high. A vacancy's O was put back in its own place and in other holes, 24 of them for the lowest sites. Hops between those minima were then tried in rounds, the likeliest to carry the flow first, by nudged elastic bands, and each saddle was converged and relaxed down both sides. It gets the lesser of their gains, and lies no lower than either. A converged elastic band also joins its own ends, at its top, and a low one that failed to was run longer, with twice the images. A band can step over a narrow saddle or a gain, or pass through a minimum or a hop that spans the cell, and so may join its ends too low. A minimum's chain across the cell was counted from the first film. But once the search had ended, up to two refused minima of charge +2 were tested further, if they lay over 0.05 eV under the lowest and had no chain as counted from a film that had relaxed for good. Each was kept if it stayed that low after more tests for a gain, and also after allowing for its change against plain vacancies in a cell four times as large. A gain that those tests found was also added back at any kept minimum that is nearer to its film than to every earlier one. The long-range barrier is the top of the lowest way that was found from a site to its own periodic image, over the cell's lowest site, without the zero-point energy. The diffusivity D is that of one defect in equilibrium on the whole periodic network, as the mean of three axes. The search aims at the lowest way in any direction, so D is often that of one channel, which repeats from cell to cell. Rates are from harmonic transition-state theory with quantum modes and no thermal expansion, times Skodje and Truhlar's tunnelling factor for a parabolic barrier. A prefactor is one saddle's rate divided by exp(−barrier/kT), so it includes the zero-point energy, which the barrier leaves out. Every method's rate has r²SCAN's prefactor, in which any other mode within 15 cm⁻¹ of zero counts as 15. The modes are the whole cell's, at the search's settings. A site's share of the time includes its vibrations' free energy, and a rate from the lowest site counts only for that site's share. Only the sites and saddles that matter most were converged at 540 eV, and have their own hybrids and modes. The rest keep the search's energies, moved as those moved on average, though a hybrid can reorder them by a few tenths of an eV. A linear fit of ours, of the hybrids' energies to interatomic distances, then picked any further minima of charge +2 that a hybrid might put under the lowest, and up to three of those were converged too. One was passed over if it lay in another relaxed film, or if its own or a neighbour's undoing showed a gain in r²SCAN, or by that fit one of over half its depth in a hybrid. No value is the fit's. It also picked saddles to converge, where their assumed heights made a hybrid's way across seem too low or too high. A step's free energy is never taken as lower than that of either end. Where unconverged minima more than halved D in that way, the weightiest were converged too. A missed hop would make D too low, and a missed deeper site too high. A real film also has rarer and deeper sites than one cell, and other defects that trap, so fewer defects should move more slowly there. A formation energy has the Fermi level at the same method's conduction edge, with the atoms at rest, counts O from ½O₂ and H from ½H₂, and has Kumagai and Oba's correction for a charge's images, as the mean over the cell's converged structures at that charge. The level is the Fermi level at which the lowest forms that were found at the two charges tie, wherever they lie in the cell. It's counted from that edge, so one in the gap is negative. D is the vacancy's, as the net flow of O that it carries, and not a tracer's. D at the edge is for the Fermi level at the conduction edge, if the ionised vacancy freely becomes the cell's lowest neutral one, which is assumed not to move. That one's hops would raise it, and a lower neutral form would lower it. It leaves out the charge +1, and the change in vibrations between those two. In, Ga and Zn count as bonded to O within 2.65, 2.35 and 2.5 Å, and to H within 2.45, 2.2 and 2.25. A bond to O is broken or made if it passes that by 0.15 Å on both sides.", "film's_making": "The film is modelled by 8 cubic, periodic and stoichiometric cells of 154 atoms, with no surface and no hydrogen of their own. A learned potential cooled each from a melt, at 10 K/ps from 1,900 to 700 K, at no pressure. r²SCAN relaxed the cells to zero pressure, though a cube keeps a shear stress of about 1 GPa, and aged them: it put a vacancy (neutral, and +2) or a proton at each O, or a hydride beside each metal atom, relaxed, undid that and relaxed again, and kept any form that was over 0.04 eV lower with no O–O or metal–metal bond. A wider search can still find lower ones. A sputtered or ALD film isn't made so, and its structure may differ.", "known_errors": "An ionised vacancy's change fills much of so small a cell, so one cell's figures are rough. In six cells of different compositions, r²SCAN's search went on with more starts at every O, about 65% more hops and a longer anneal at 1,000 K. That found a lower way across in three, by 0.10 to 0.32 eV, and moved the barrier by 0.13 eV (root mean square; 9%) and D at 300 °C by 0.9 of a decade. In 12 cells the lowest site and the two weightiest saddles were converged again in a cell eight times as large, in r²SCAN at the lower cutoff and with no new search. The heights of 19 saddles moved by 0.27 eV (root mean square; 19% of the mean barrier), and by up to 0.8, while 5 didn't converge. None of those cells was of lowered density. A minimum that is nearer to several relaxed films than to the first takes the greatest of their gains, which may be too much. At the search's own sites every method takes r²SCAN's gain, which the lowest has in about a third of the cells. Some of a site's depth in a hybrid may be a gain of the film's that r²SCAN lacks. The remaining tests were of single hops in such films. At the full cutoff and with opposite finite differences, 12 hops' r²SCAN prefactors moved by 0.08 of a decade (root mean square; 20%), but the harmonic approximation itself wasn't tested. At the same structures, 31 r²SCAN barriers differed in VASP by 0.05 eV (root mean square; 6%). Against the RPA at the same structures, 36 barriers of defects with H were on average 12% lower in r²SCAN, and 7 to 8% in HSE06 and DD-PBE0, while HISS's scattered by 12%. For 24 of bare vacancies, the root mean square difference was 5% in HSE06 and DD-PBE0, 10% in r²SCAN and 14% in HISS.", "lab_check": "We found no measured barrier or rate that is known to be this defect's, so these values are unchecked. Models of films' anneals and transistors' drift that were built on like calculations have missed their tests against measurements.", "cell": {"name": "cell 7", "atoms": "In7 Ga21 Zn42 O84", "side_Å": 12.59, "film's_density_g/cm³": 5.44, "defects_per_cm³": "5e+20"}, "search": "616 relaxations and 630 tried hops gave 620 minima and 382 saddles that were kept. Of those, 7 sites and 11 tops were converged at 540 eV and kept, which in r²SCAN at 300 °C have 95% of the defect's time and 94% of the resistance. The main ones are given.", "lowest_sites": [{"site": "O 112 (GaZn3)", "film's_change": {"furthest_move": "In by 2.28 Å", "move_over_0.5_Å": "2 In, 11 Zn, 9 O and 1 Ga", "bonds_broken": "4 In–O, 1 Ga–O and 10 Zn–O", "bonds_made": "4 In–O, 1 Ga–O and 11 Zn–O"}, "over_the_lowest_eV": {"r²SCAN": 0.0, "HSE06": 0.08, "DD-PBE0": 0.12, "HISS": 0.2, "HSE06, relaxed": 0.08}, "share_of_the_defect's_time_in_r²SCAN": {"100 °C": "15%", "400 °C": "11%"}}, {"site": "O 112 (GaZn3)", "film's_change": {"furthest_move": "O by 1.26 Å", "move_over_0.5_Å": "3 O, 2 Zn and 1 In", "bonds_broken": "1 In–O and 4 Zn–O", "bonds_made": "1 In–O and 5 Zn–O"}, "over_the_lowest_eV": {"r²SCAN": 0.0, "HSE06": 0.0, "DD-PBE0": 0.0, "HISS": 0.0, "HSE06, relaxed": 0.0}, "share_of_the_defect's_time_in_r²SCAN": {"100 °C": "36%", "400 °C": "33%"}}], "lowest_way_across_in_r²SCAN": {"steps": 15}, "long-range_barrier_eV": {"r²SCAN": 1.86, "HSE06": 1.88, "DD-PBE0": 1.94, "HISS": 2.07, "HSE06, relaxed": 1.87}, "its_range_across_methods": {"eV": 0.21, "percent_of_their_mean": 11}, "that_barrier_plus_the_lowest_site's_formation_energy_eV": {"r²SCAN": 4.34, "HSE06": 4.67, "DD-PBE0": 5.69, "HISS": 5.8, "HSE06, relaxed": 4.71}, "plainly_relaxed_vacancies_over_the_lowest_site_in_r²SCAN_eV": {"least": 0.0, "median": 1.87}, "level_(+2/0)_between_the_lowest_forms,_from_the_conduction_edge_eV": {"r²SCAN": 0.05, "HSE06": -0.21, "DD-PBE0": -0.65, "HISS": -0.51, "HSE06, relaxed": -0.23}, "diffusivity": {"100 °C": {"log10_of_D_in_cm²/s": {"r²SCAN": -27.5, "HSE06": -27.5, "DD-PBE0": -27.7, "HISS": -29.9, "HSE06, relaxed": -27.4}, "range_in_decades": 2.5, "log10_of_D_at_the_edge": {"r²SCAN": -27.5, "HSE06": -33.0, "DD-PBE0": -45.3, "HISS": -43.4, "HSE06, relaxed": -33.5}}, "200 °C": {"log10_of_D_in_cm²/s": {"r²SCAN": -22.2, "DD-PBE0": -22.3, "HISS": -23.9, "HSE06, relaxed": -22.0}, "range_in_decades": 2.0, "log10_of_D_at_the_edge": {"r²SCAN": -22.2, "HSE06": -26.4, "DD-PBE0": -36.1, "HISS": -34.5, "HSE06, relaxed": -26.8}}, "300 °C": {"log10_of_D_in_cm²/s": {"DD-PBE0": -18.8, "HISS": -20.1, "HSE06, relaxed": -18.5}, "range_in_decades": 1.6}, "400 °C": {"log10_of_D_in_cm²/s": {"r²SCAN": -16.2, "HSE06": -16.3, "DD-PBE0": -16.4, "HISS": -17.4, "HSE06, relaxed": -16.0}, "range_in_decades": 1.4, "log10_of_D_at_the_edge": {"r²SCAN": -16.2, "HSE06": -19.1, "DD-PBE0": -25.9, "HISS": -24.7, "HSE06, relaxed": -19.4}}}, "Arrhenius_fit_of_D": {"activation_energy_eV": {"r²SCAN": 1.87, "HSE06": 1.87, "DD-PBE0": 1.89, "HISS": 2.08, "HSE06, relaxed": 1.88}, "log10_of_D0_in_cm²/s": {"r²SCAN": -2.2, "HSE06": -2.3, "DD-PBE0": -2.2, "HISS": -1.8, "HSE06, relaxed": -1.9}}, "notes": ["The defect was undone at 89 minima of charge +2, and the film gained under 0.05 eV at each."], "run_times": ["rough r²SCAN relaxations of a search, in our DFT code, 11 runs (154 atoms): 30 to 256 s each on 8 vCPUs (AMD EPYC).", "rough r²SCAN searches for saddles, from guesses or nudged elastic bands, with their descents, in our DFT code, 210 runs (153 atoms): 31 to 160 s each on one H200.", "rough r²SCAN relaxations of a search, in our DFT code, 292 runs (154 atoms): 8 to 48 s each on one H200.", "rough r²SCAN nudged elastic bands with twice the images, and their saddles and descents, in our DFT code, 4 runs (153 atoms): 46 to 70 s each on one H200.", "r²SCAN relaxation and single point, in our DFT code, 7 runs (153 atoms): 12 to 18 s each on one H200.", "single points in HSE06, DD-PBE0, HISS, with the search for lower states, in our DFT code, 14 runs (153 atoms): 34 to 60 s each on one H200.", "HSE06 relaxation and single point, in our DFT code, 7 runs (153 atoms): 19 to 30 s each on one H200.", "the whole cell's rough r²SCAN force constants, by finite differences, in our DFT code, 14 runs (153 atoms): 97 to 132 s each on one H200.", "r²SCAN saddle search and single point, in our DFT code, 7 runs (153 atoms): 12 to 24 s each on one H200.", "HSE06 saddle search and single point, in our DFT code, 7 runs (153 atoms): 22 to 36 s each on one H200.", "the molecule O₂ in each method, in our DFT code (2 atoms): 270 s on 8 vCPUs (AMD EPYC).", "r²SCAN relaxation and single point, in our DFT code, 3 runs (153 atoms): 167 to 293 s each on 8 vCPUs (AMD EPYC, Intel Xeon).", "single points in HSE06, DD-PBE0, HISS, with the search for lower states, in our DFT code, 4 runs (153 atoms): 39 to 61 s each on one H100.", "HSE06 relaxation and single point, in our DFT code, 3 runs (153 atoms): 22 to 23 s each on one H100.", "r²SCAN saddle search and single point, in our DFT code (153 atoms): 153 s on 8 vCPUs (AMD EPYC).", "HSE06 saddle search and single point, in our DFT code (153 atoms): 27 s on one H100.", "the whole cell's rough r²SCAN force constants, by finite differences, in our DFT code (153 atoms): 135 s on one H100."]}